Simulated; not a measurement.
{"series": "Adsorption of trimethylsilyl compounds, Me3SiX, on α-cristobalite SiO₂(101) with 4.9 Si–CH₃ per nm², beyond DFT", "what_changes": "the group X", "about": "These values are gathered from the members' own records, and the series may have further members that aren't given here. A pair of members is compared in the methods that have both. The methods disagree on it if two put it in opposite orders, each by more than any stated margin, and it's otherwise too close to tell if one is within that margin. Signs are counted likewise. A percentage is null where the mean size is within the margin. Agreement between methods doesn't show that they're right.", "quantities": [{"quantity": "adsorption energy, in eV", "methods_and_checks": ["Plane-wave PAW DFT, with one adsorbate in a periodic slab's cell. A learned potential proposed the poses, r²SCAN+rVV10 relaxed the best, and the other functionals took its lowest structure, which they relaxed again on metals and left as it was elsewhere, so another form may be lower in them. Each value is for the lowest structure found in which the adsorbate stays whole, counted from the clean slab and the free adsorbate, and is negative for binding. A member that reacted in every start, or in effect in its lowest structure, is missing. Reactions weren't searched for and no barrier was calculated, so a member with no remark on a lower product may be only metastable too. Members can also differ in their cell, as each one's coverage shows, and unlike surfaces in their slab's thickness and in how fully they're ended. The methods beyond DFT are single points on r²SCAN+rVV10's structures. The RPA takes the whole slab and PBEsol's orbitals, and rSE adds renormalised single excitations. A CCSD(T)-corrected value is RPA+rSE's on the slab, or failing that r²SCAN+rVV10's, plus CCSD(T)'s difference from it on a capped cluster."], "members": [{"member": "SiMe3Cl", "note": "0.6 per nm²; no bond to the surface; in r²SCAN+rVV10 its class is unchecked against measurements; in CCSD(T) its class is unchecked against measurements", "CCSD(T)-corrected": -0.29, "RPA+rSE": -0.3, "RPA": -0.23, "r²SCAN+rVV10": -0.32, "rev-vdW-DF2": -0.31, "RPBE-D3": -0.39, "HSE06-D3": -0.4, "ωB97M-V": -0.36}, {"member": "SiMe3(NMe2)", "note": "0.6 per nm²; no bond to the surface; in r²SCAN+rVV10 its class is unchecked against measurements; in CCSD(T) its class is unchecked against measurements", "CCSD(T)-corrected": -0.38, "RPA+rSE": -0.4, "RPA": -0.29, "r²SCAN+rVV10": -0.44, "rev-vdW-DF2": -0.41, "RPBE-D3": -0.48, "HSE06-D3": -0.5, "ωB97M-V": -0.49}], "agreement": {"margin": 0.05, "all methods": {"on_each_member's_sign": {"agree": 2, "disagree": 0}, "on_each_pair's_order": {"agree": 1, "disagree": 0}}, "RPA+rSE against CCSD(T)-corrected": {"on_each_member's_sign": {"agree": 2, "disagree": 0}, "on_each_pair's_order": {"agree": 1, "disagree": 0}, "mean_difference": -0.015, "mean_absolute_difference_as_percent_of_the_mean_size": 4.5, "mean_absolute_difference_in_changes_between_members_as_percent_of_their_mean_size": 11.1}, "RPA against CCSD(T)-corrected": {"on_each_member's_sign": {"agree": 2, "disagree": 0}, "on_each_pair's_order": {"agree": 1, "disagree": 0}, "mean_difference": 0.075, "mean_absolute_difference_as_percent_of_the_mean_size": 22.4, "mean_absolute_difference_in_changes_between_members_as_percent_of_their_mean_size": 33.3}, "r²SCAN+rVV10 against CCSD(T)-corrected": {"on_each_member's_sign": {"agree": 2, "disagree": 0}, "on_each_pair's_order": {"agree": 1, "disagree": 0}, "mean_difference": -0.045, "mean_absolute_difference_as_percent_of_the_mean_size": 13.4, "mean_absolute_difference_in_changes_between_members_as_percent_of_their_mean_size": 33.3}, "rev-vdW-DF2 against CCSD(T)-corrected": {"on_each_member's_sign": {"agree": 2, "disagree": 0}, "on_each_pair's_order": {"agree": 1, "disagree": 0}, "mean_difference": -0.025, "mean_absolute_difference_as_percent_of_the_mean_size": 7.5, "mean_absolute_difference_in_changes_between_members_as_percent_of_their_mean_size": 11.1}, "RPBE-D3 against CCSD(T)-corrected": {"on_each_member's_sign": {"agree": 2, "disagree": 0}, "on_each_pair's_order": {"agree": 1, "disagree": 0}, "mean_difference": -0.1, "mean_absolute_difference_as_percent_of_the_mean_size": 29.9, "mean_absolute_difference_in_changes_between_members_as_percent_of_their_mean_size": 0.0}, "HSE06-D3 against CCSD(T)-corrected": {"on_each_member's_sign": {"agree": 2, "disagree": 0}, "on_each_pair's_order": {"agree": 1, "disagree": 0}, "mean_difference": -0.115, "mean_absolute_difference_as_percent_of_the_mean_size": 34.3, "mean_absolute_difference_in_changes_between_members_as_percent_of_their_mean_size": 11.1}, "ωB97M-V against CCSD(T)-corrected": {"on_each_member's_sign": {"agree": 2, "disagree": 0}, "on_each_pair's_order": {"agree": 1, "disagree": 0}, "mean_difference": -0.09, "mean_absolute_difference_as_percent_of_the_mean_size": 26.9, "mean_absolute_difference_in_changes_between_members_as_percent_of_their_mean_size": 44.4}}}]}